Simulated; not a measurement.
{"formula": "CsCe2Se5", "space_group": "Cmcm", "property": "Bader charges", "method": {"name": "r²SCAN+rVV10, with Bader's analysis of the density", "program": "our DFT code", "known_error": "In our tests on over 100 crystals, our DFT code's and VASP's mean charges of an element differed by 0.01 e in the median, and by about 0.3 e at most, in perchlorates, where our DFT code's match a calculation with all the electrons."}, "notes": ["Sites are numbered by element in the order of the structure's list, and are given only where an element's atoms differ by 0.05 e or more.", "A Bader charge is not an oxidation state: in a salt it's usually smaller, and in an alloy it also counts how the atoms share the space.", "Our own script averages the atoms' charges, and gives any maximum of the density on a bond between two like atoms of a non-metal or metalloid to those atoms.", "The remaining notes are on the crystal's structure and ground state.", "r²SCAN leaves the 4f electron of trivalent Ce at the Fermi level, which can make an insulator a metal. A partly filled 4f shell has several states in r²SCAN, and a calculation can end in one that is up to 0.1 eV per atom above the lowest.", "r²SCAN+rVV10 can give a metal moments that are too large, or that the real one lacks, and can choose the wrong order."], "caution": "Some of these results are doubtful; see the notes after them.", "values": {"mean_charges_e": null}, "structure": {"cell": {"a": 4.221, "b": 21.589, "c": 11.209}, "sites": [["Cs", "4c", 0, 0.1596, 0.25], ["Ce", "4a", 0, 0, 0], ["Ce", "4c", 0, 0.3735, 0.25], ["Se", "4c", 0, 0.9728, 0.25], ["Se", "8f", 0, 0.2082, 0.6446], ["Se", "8f", 0, 0.4096, 0.5122]], "relaxed_in": "r²SCAN+rVV10", "starting_structure": "a guess, made by putting other elements into another crystal's structure, and relaxing or resizing it with learned potentials"}, "ground_state": {"method": "r²SCAN+rVV10", "program": "our DFT code", "energy_above_hull_meV_per_atom": 11, "magnetic_order": "ferrimagnetic", "kind_of_order_is_decided_in_this_method": false}, "notes_on_the_results": {"notes": ["A run for this analysis departs from the ground state's: a moment differs by 1.08 μB. So one of the two isn't converged, or they are in different states. For that reason its figures, which follow, don't count as the crystal's values.", "Bader charges, in e, as each element's mean: Cs +0.80, Ce +1.83 and Se −0.89.", "Where an element's atoms differ, their charges by site are: Se1 −1.14, Se2 −0.56 and Se3 −1.10.", "The atoms' regions have mean volumes, in Å³, of: Cs 37.8, Ce 19.9 and Se 35.6.", "The remaining notes are on the crystal's structure and ground state.", "The magnetic order is undecided, since the lowest states are too close to rank with confidence."]}, "run_times": {"this_property": ["Our DFT code, r²SCAN+rVV10 single point with Bader charges (16 atoms, 192 k-points, spin-polarised): 4.7 min on 16 vCPUs (Intel Xeon)."]}}